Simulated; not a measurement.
{"series": "On amorphous HfO₂ with 6.7 F per nm², one Hf atom takes one py after another", "what_changes": "their number", "about": "These values are gathered from the members' own records, and the series may have further members that aren't given here. A pair of members is compared in the methods that have both. The methods disagree on it if two put it in opposite orders, each by more than any stated margin, and it's otherwise too close to tell if one is within that margin. Signs are counted likewise. A percentage is null where the mean size is within the margin. Agreement between methods doesn't show that they're right.", "quantities": [{"quantity": "the energy to take up the last ligand, in eV", "methods_and_checks": ["A model of a step in thermal atomic layer etching. Materials and reagents are varied systematically, so this pair needn't be a known or workable etch. Each value is the energy of its equation's right side less the left, so a large positive one is a very unfavourable step. What isn't in square brackets is a gas. Each gas is the one written molecule, though some would condense or form dimers, as those of Al and Ga do strongly. Plane-wave PAW DFT, with no zero-point terms. Learned potentials proposed the structures, r²SCAN+rVV10 converged them, and any other method is a single point on those. RPBE has no dispersion term, so can put a state that dispersion binds, as it does a large adsorbed molecule, far too high. This sort of step hasn't been checked against measurements on surfaces. With two or more ligands on the atom, one search alone can miss a far lower form. "], "members": [{"member": "1", "note": "[surface] + pyridine → [Hf with 1 py]. It starts from a rebuilt surface, 0.21 eV below the prepared one in r²SCAN+rVV10, in which the Hf atom has 5 F and 1 O as neighbours. An O and an F beside that atom have traded sites. With 1 py, 1 of the surface's own O has changed site. That state's energy includes this, on which the methods can differ much. py is pyridine. By a learned potential, the surface with 1 py on its Hf atom is metastable by about 0.3 eV. The whole face can rebuild to a lower form. Its own record lists a doubt.", "r²SCAN+rVV10": -1.15, "HSE06-D3(BJ)": -1.0, "rev-vdW-DF2": -0.85, "RPBE": 0.35, "ωB97M-V": -1.22}, {"member": "2", "note": "[Hf with 1 py] + pyridine → [Hf with 2 py]. It starts from a rebuilt surface, 0.21 eV below the prepared one in r²SCAN+rVV10, in which the Hf atom has 5 F and 1 O as neighbours. An O and an F beside that atom have traded sites. With 1 py, 1 of the surface's own O has changed site. That state's energy includes this, on which the methods can differ much. With 2 py, 1 of the surface's own O has changed site. That state's energy includes this, on which the methods can differ much. py is pyridine. By a learned potential, the surface with 2 py on its Hf atom is metastable by about 0.3 eV. The whole face can rebuild to a lower form. Its own record lists a doubt.", "r²SCAN+rVV10": -1.15, "HSE06-D3(BJ)": -1.2, "rev-vdW-DF2": -1.1, "RPBE": -0.54, "ωB97M-V": -1.09}], "agreement": {"margin": 0.03, "all methods but RPBE": {"on_each_member's_sign": {"agree": 2, "disagree": 0}, "on_each_pair's_order": {"agree": 0, "disagree": 1}}, "all methods": {"on_each_member's_sign": {"agree": 1, "disagree": 1}, "on_each_pair's_order": {"agree": 0, "disagree": 1}}, "HSE06-D3(BJ) against r²SCAN+rVV10": {"on_each_member's_sign": {"agree": 2, "disagree": 0}, "on_each_pair's_order": {"agree": 0, "disagree": 0, "too_close_to_tell": 1}, "mean_difference": 0.05, "mean_absolute_difference_as_percent_of_the_mean_size": 8.7, "mean_absolute_difference_in_changes_between_members_as_percent_of_their_mean_size": null}, "rev-vdW-DF2 against r²SCAN+rVV10": {"on_each_member's_sign": {"agree": 2, "disagree": 0}, "on_each_pair's_order": {"agree": 0, "disagree": 0, "too_close_to_tell": 1}, "mean_difference": 0.175, "mean_absolute_difference_as_percent_of_the_mean_size": 15.2, "mean_absolute_difference_in_changes_between_members_as_percent_of_their_mean_size": null}, "ωB97M-V against r²SCAN+rVV10": {"on_each_member's_sign": {"agree": 2, "disagree": 0}, "on_each_pair's_order": {"agree": 0, "disagree": 0, "too_close_to_tell": 1}, "mean_difference": -0.005, "mean_absolute_difference_as_percent_of_the_mean_size": 5.7, "mean_absolute_difference_in_changes_between_members_as_percent_of_their_mean_size": null}, "RPBE against r²SCAN+rVV10": {"on_each_member's_sign": {"agree": 1, "disagree": 1}, "on_each_pair's_order": {"agree": 0, "disagree": 0, "too_close_to_tell": 1}, "mean_difference": 1.05, "mean_absolute_difference_as_percent_of_the_mean_size": 91.7, "mean_absolute_difference_in_changes_between_members_as_percent_of_their_mean_size": null}}}, {"quantity": "the energy for the atom to leave with its ligands, in eV", "methods_and_checks": ["A model of a step in thermal atomic layer etching. Materials and reagents are varied systematically, so this pair needn't be a known or workable etch. Each value is the energy of its equation's right side less the left, so a large positive one is a very unfavourable step. What isn't in square brackets is a gas. Each gas is the one written molecule, though some would condense or form dimers, as those of Al and Ga do strongly. Plane-wave PAW DFT, with no zero-point terms. Learned potentials proposed the structures, r²SCAN+rVV10 converged them, and any other method is a single point on those. RPBE has no dispersion term, so can put a state that dispersion binds, as it does a large adsorbed molecule, far too high. This sort of step hasn't been checked against measurements on surfaces. With two or more ligands on the atom, one search alone can miss a far lower form. "], "members": [{"member": "1", "note": "[Hf with 1 py] → [vacancy] + HfF₄(py). It starts from a rebuilt surface, 0.21 eV below the prepared one in r²SCAN+rVV10, in which the Hf atom has 5 F and 1 O as neighbours. An O and an F beside that atom have traded sites. With 1 py, 1 of the surface's own O has changed site. That state's energy includes this, on which the methods can differ much. Around the vacancy, 1 of the surface's own O has changed site. That state's energy includes this, on which the methods can differ much. By a learned potential, the surface with 1 py on its Hf atom is metastable by about 0.3 eV. The whole face can rebuild to a lower form. Its own record lists a doubt.", "r²SCAN+rVV10": 4.47, "HSE06-D3(BJ)": 4.14, "rev-vdW-DF2": 3.42, "RPBE": 0.92, "ωB97M-V": 4.7}, {"member": "2", "note": "[Hf with 2 py] → [vacancy] + HfF₄(py)₂. It starts from a rebuilt surface, 0.21 eV below the prepared one in r²SCAN+rVV10, in which the Hf atom has 5 F and 1 O as neighbours. An O and an F beside that atom have traded sites. With 2 py, 1 of the surface's own O has changed site. That state's energy includes this, on which the methods can differ much. Around the vacancy, 1 of the surface's own O has changed site. That state's energy includes this, on which the methods can differ much. By a learned potential, the surface with 2 py on its Hf atom is metastable by about 0.3 eV. The whole face can rebuild to a lower form. Its own record lists a doubt.", "r²SCAN+rVV10": 4.55, "HSE06-D3(BJ)": 4.35, "rev-vdW-DF2": 3.57, "RPBE": 0.98, "ωB97M-V": 4.69}], "agreement": {"margin": 0.03, "all methods but RPBE": {"on_each_member's_sign": {"agree": 2, "disagree": 0}, "on_each_pair's_order": {"agree": 0, "disagree": 0, "too_close_to_tell": 1}}, "all methods": {"on_each_member's_sign": {"agree": 2, "disagree": 0}, "on_each_pair's_order": {"agree": 0, "disagree": 0, "too_close_to_tell": 1}}, "HSE06-D3(BJ) against r²SCAN+rVV10": {"on_each_member's_sign": {"agree": 2, "disagree": 0}, "on_each_pair's_order": {"agree": 1, "disagree": 0}, "mean_difference": -0.265, "mean_absolute_difference_as_percent_of_the_mean_size": 5.9, "mean_absolute_difference_in_changes_between_members_as_percent_of_their_mean_size": 162.5}, "rev-vdW-DF2 against r²SCAN+rVV10": {"on_each_member's_sign": {"agree": 2, "disagree": 0}, "on_each_pair's_order": {"agree": 1, "disagree": 0}, "mean_difference": -1.01, "mean_absolute_difference_as_percent_of_the_mean_size": 22.5, "mean_absolute_difference_in_changes_between_members_as_percent_of_their_mean_size": 87.5}, "ωB97M-V against r²SCAN+rVV10": {"on_each_member's_sign": {"agree": 2, "disagree": 0}, "on_each_pair's_order": {"agree": 0, "disagree": 0, "too_close_to_tell": 1}, "mean_difference": 0.185, "mean_absolute_difference_as_percent_of_the_mean_size": 4.1, "mean_absolute_difference_in_changes_between_members_as_percent_of_their_mean_size": 112.5}, "RPBE against r²SCAN+rVV10": {"on_each_member's_sign": {"agree": 2, "disagree": 0}, "on_each_pair's_order": {"agree": 1, "disagree": 0}, "mean_difference": -3.56, "mean_absolute_difference_as_percent_of_the_mean_size": 78.9, "mean_absolute_difference_in_changes_between_members_as_percent_of_their_mean_size": 25.0}}}, {"quantity": "the energy of the whole removal from this site, in eV", "methods_and_checks": ["A model of a step in thermal atomic layer etching. Materials and reagents are varied systematically, so this pair needn't be a known or workable etch. Each value is the energy of its equation's right side less the left, so a large positive one is a very unfavourable step. What isn't in square brackets is a gas. Each gas is the one written molecule, though some would condense or form dimers, as those of Al and Ga do strongly. Plane-wave PAW DFT, with no zero-point terms. Learned potentials proposed the structures, r²SCAN+rVV10 converged them, and any other method is a single point on those. RPBE has no dispersion term, so can put a state that dispersion binds, as it does a large adsorbed molecule, far too high. This sort of step hasn't been checked against measurements on surfaces. With two or more ligands on the atom, one search alone can miss a far lower form. "], "members": [{"member": "1", "note": "[surface] + pyridine → [vacancy] + HfF₄(py). It starts from a rebuilt surface, 0.21 eV below the prepared one in r²SCAN+rVV10, in which the Hf atom has 5 F and 1 O as neighbours. An O and an F beside that atom have traded sites. Around the vacancy, 1 of the surface's own O has changed site. That state's energy includes this, on which the methods can differ much. The whole face can rebuild to a lower form. Its own record lists a doubt.", "r²SCAN+rVV10": 3.33, "HSE06-D3(BJ)": 3.15, "rev-vdW-DF2": 2.58, "RPBE": 1.28, "ωB97M-V": 3.47}, {"member": "2", "note": "[surface] + 2 pyridine → [vacancy] + HfF₄(py)₂. It starts from a rebuilt surface, 0.21 eV below the prepared one in r²SCAN+rVV10, in which the Hf atom has 5 F and 1 O as neighbours. An O and an F beside that atom have traded sites. Around the vacancy, 1 of the surface's own O has changed site. That state's energy includes this, on which the methods can differ much. The whole face can rebuild to a lower form. Its own record lists a doubt.", "r²SCAN+rVV10": 2.25, "HSE06-D3(BJ)": 2.15, "rev-vdW-DF2": 1.63, "RPBE": 0.8, "ωB97M-V": 2.38}], "agreement": {"margin": 0.03, "all methods but RPBE": {"on_each_member's_sign": {"agree": 2, "disagree": 0}, "on_each_pair's_order": {"agree": 1, "disagree": 0}}, "all methods": {"on_each_member's_sign": {"agree": 2, "disagree": 0}, "on_each_pair's_order": {"agree": 1, "disagree": 0}}, "HSE06-D3(BJ) against r²SCAN+rVV10": {"on_each_member's_sign": {"agree": 2, "disagree": 0}, "on_each_pair's_order": {"agree": 1, "disagree": 0}, "mean_difference": -0.14, "mean_absolute_difference_as_percent_of_the_mean_size": 5.0, "mean_absolute_difference_in_changes_between_members_as_percent_of_their_mean_size": 7.4}, "rev-vdW-DF2 against r²SCAN+rVV10": {"on_each_member's_sign": {"agree": 2, "disagree": 0}, "on_each_pair's_order": {"agree": 1, "disagree": 0}, "mean_difference": -0.685, "mean_absolute_difference_as_percent_of_the_mean_size": 24.6, "mean_absolute_difference_in_changes_between_members_as_percent_of_their_mean_size": 12.0}, "ωB97M-V against r²SCAN+rVV10": {"on_each_member's_sign": {"agree": 2, "disagree": 0}, "on_each_pair's_order": {"agree": 1, "disagree": 0}, "mean_difference": 0.135, "mean_absolute_difference_as_percent_of_the_mean_size": 4.8, "mean_absolute_difference_in_changes_between_members_as_percent_of_their_mean_size": 0.9}, "RPBE against r²SCAN+rVV10": {"on_each_member's_sign": {"agree": 2, "disagree": 0}, "on_each_pair's_order": {"agree": 1, "disagree": 0}, "mean_difference": -1.75, "mean_absolute_difference_as_percent_of_the_mean_size": 62.7, "mean_absolute_difference_in_changes_between_members_as_percent_of_their_mean_size": 55.6}}}]}